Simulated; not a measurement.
{"material": "Fm-3m Co₂FeSi(100) on P4/nmm NaMgAs(001)", "family": "metals on semiconductors and insulators", "design": {"substrate": "NaMgAs", "film": "Co2FeSi", "fit": 1}, "method": "One abrupt interface between two stoichiometric slabs in vacuum, at 0 K, with the film strained to the substrate. Indices are on the axes of each space group's standard setting. Each crystal was relaxed beforehand in r²SCAN+rVV10 in VASP. The learned potential PET-MAD ranked its faces and endings, and with D3 chose the arrangement, and but for magnetic metals and some other magnets set the film's thinning and inner displacements and each slab's far face, which DFT holds as they are. r²SCAN+rVV10 in our DFT code (PAW, 480 eV, dipole correction) relaxed up to 6 Å on each side of the interface, and the same atoms of each slab alone, for up to three pairs of endings. The values are those of the pair with the highest work of separation less the cost of its two cuts, which is the potential's less what the bare slabs gain in DFT. Band edges are those of the unstrained bulk crystals in HSE06, plus any spin–orbit shift from r²SCAN in VASP, lined up by the atoms' potentials in each slab's middle, and followed to the interface along any field there.", "check_against_measurements": {"summary": "The barriers were compared with published measurements on 249 pairs, whatever face was measured and with a pair's two barriers related by its measured gap, and were 0.45 eV off for electrons and 0.53 for holes (root mean square), with the largest misses on wide gaps. Their differences between two substrates under one metal beat predicting none, though for electrons only narrowly without the gaps of over 5 eV, but those between two metals on one substrate didn't: they were 0.44 eV off against 0.38, though 70% of those measured at 0.2 eV or more had the right sign. The works were compared with those of 62 pairs, mostly from liquid drops on ceramics or glass and then raised by 28% (the median by which the solid metals' calculated surface energies exceed their liquids' measured surface tensions), and were 0.76 J/m² too high on average, most of all on nitrides, SiC and diamond, and their differences were worse than predicting none (1.04 against 0.54 J/m²). The dipole is unchecked. Where two metals' barriers were calculated to differ by 0.65 eV or more, the measured difference was typically a third of that, so a ranking of metals is the calculation's, and may not hold in real contacts. The 25 electron barriers that were calculated at 0.6 eV or less, with 1.5 eV or more for holes, were 0.5 eV too low on average. About a fifth of the library was added after this comparison: most of its magnets, ordered alloys and semimetals, every crystal of over 24 atoms, and those with Pr, Nd or a noble gas. Eleven electron barriers with those metals, seven of them Cr's, were then 0.77 eV off, or 0.43 without Cr on BN, which was 2.2 eV too low. Three more were stopped unfinished.", "properties": {"electron barrier": {"bar": "missed, with an error in a change of substrate of 0.63 eV, against a bar of 0.40 and 1.31 for predicting no change", "least_change_taken_as_resolved": "0.65 eV"}, "hole barrier": {"bar": "missed, with an error in a change of substrate of 0.80 eV, against a bar of 0.40 and 1.71 for predicting no change", "least_change_taken_as_resolved": "0.8 eV"}}, "failed": {"a barrier's change between two metals on one substrate": "an error of 0.44 eV, against a bar of 0.40 and 0.38 for predicting no change", "work of separation": "an error in a change of 1.04 J/m², against a bar of 0.45 and 0.54 for predicting no change"}}, "known_limit": "Against measurements of liquid metals on crystals with a gap, this method's works of separation did worse than predicting no change. They are those of ideal, clean faces, and can be many times the measured ones, above all on diamond, SiC and nitrides.", "warnings": ["r²SCAN often makes a magnetic metal's moments too large, as it may Co₂FeSi's.", "Nothing tests how far the two crystals would react in time, or whether this interface could be grown. Other faces, endings or oxygen contents can give very different values."], "substrate": {"formula": "NaMgAs", "space_group": "P4/nmm", "lattice_lengths_A": [4.365, 4.365, 7.084], "face": "(001)", "cells_in_the_ending": 1, "outer_planes_before_relaxing": "Na, As at 1.0 Å, Mg₂ at 2.6 Å", "on_the_relaxed_bare_face": "each element's outermost atom lies at a depth of 0.0 Å for Na, 0.9 Å for As and 2.5 Å for Mg", "hse06_gap_eV": 1.76, "r2scan_rvv10_gap_without_spin_orbit_coupling_eV": 1.73, "spin_orbit_coupling_included": true, "bare_ionisation_energy_eV": 3.2, "bare_electron_affinity_eV": 1.44}, "film": {"formula": "Co2FeSi", "space_group": "Fm-3m", "lattice_lengths_A": [5.587, 5.587, 5.587], "face": "(100)", "cells_in_the_ending": 1, "outer_planes_before_relaxing": "Co₂, FeSi at 1.4 Å, Co₂ at 2.8 Å", "on_the_relaxed_bare_face": "each element's outermost atom lies at a depth of 0.0 Å for Co, 1.3 Å for Fe and 1.3 Å for Si", "note": "The lattice lengths are the unstrained crystal's, and the bare levels the strained film's.", "bare_work_function_eV": 4.24}, "fit": "5 cells of Co₂FeSi(100) on 4 of NaMgAs(001), with [031] along [100], in 76.2 Å² and 172 atoms; the film is strained by −1.2% and −1.2% in the plane and +1.3% along its normal", "values": {"electron_barrier_eV": 0.34, "hole_barrier_eV": 1.42, "work_of_separation_J_per_m2": 0.88, "shortest_distance_across_A": 2.62, "interface_dipole_eV": 2.46}, "standard_errors": {}, "definitions": {"electron_barrier_eV": "The substrate's conduction edge less the Fermi level.", "hole_barrier_eV": "The Fermi level less the substrate's valence edge.", "work_of_separation_J_per_m2": "The energy to part the interface into two relaxed slabs, with the film still strained.", "shortest_distance_across_A": "The shortest distance between an atom of the substrate and one of the film.", "interface_dipole_eV": "How far joining raises the film's levels against the substrate's, from where a common vacuum level puts them."}, "search": ["the learned potential PET-MAD, with D3's dispersion, relaxed 32 placings of 2 pairs of endings, and has a work of separation of 0.83 J/m² for this one", "NaMgAs ends, before relaxing and in one cell of its face, in Na, As at 1.0 Å, Mg₂ at 2.6 Å", "Co₂FeSi ends, before relaxing and in one cell of its face, in Co₂, FeSi at 1.4 Å, Co₂ at 2.8 Å", "the potential has no spin, and was given Ni in place of Co and Cr in place of Fe", "in the search, magnetic Co₂FeSi kept its bulk's structure throughout"], "other_endings": ["in the same DFT with Co₂FeSi ending in FeSi, Co₂ at 1.4 Å, FeSi at 2.8 Å, which ranks 0.44 J/m² behind: electron barrier 1.09 eV, hole barrier 0.67 eV, dipole +1.63 eV and work of separation 0.56 J/m², with a bare work function of 4.16 eV for Co₂FeSi and Fe–Na nearest across (its joined cell's furthest atom, of Na, moved 0.23 Å; less sure, for an unsettled relaxation)"], "bonding": "shortest distance across 2.62 Å (Co–Na, the film's atom first); contacts within 1.17 times their covalent radii and 0.7 Å of both atoms' shortest: Co–Na 15.7 per nm² at 2.62–3.09 Å, Co–As 3.9 per nm² at 2.67–2.81 Å", "magnetism": ["bulk Co₂FeSi is ferromagnetic, with 1.5 µB on Co and 3.1 µB on Fe and 6.0 µB for each formula unit, which came lowest from 10 collinear starts in VASP's r²SCAN before it was relaxed, by 186 meV for each magnetic atom; longer and non-collinear orders weren't tried, and the real crystal's may differ", "in our DFT code's spheres, which differ from VASP's, its magnetic atoms nearest the interface have 1.4 to 1.9 µB on Co, against 1.5 µB on Co at the bare face; inside the slab they have 3.1 µB on Fe and 1.5 µB on Co", "with spins started as in the bulk, the joined cell has 146.7 µB, and its parts 145.2"], "moments_of_the_structures_atoms_bohr_magnetons": [0.0, 0.0, 0.0, 0.0, 0.0, 0.0, 0.0, 0.0, 0.0, 0.0, 0.0, 0.0, 0.0, 0.01, 0.0, 0.0, 0.01, -0.0, 0.0, 0.0, 0.0, 0.0, 0.0, 0.0, 0.0, 0.0, 0.0, 0.0, 0.0, 0.0, 0.0, 0.01, 0.0, 0.0, 0.01, -0.0, 0.0, 0.0, 0.0, 0.0, 0.0, 0.0, 0.0, 0.0, 0.0, 0.0, 0.0, 0.0, 0.0, 0.01, 0.0, 0.0, 0.01, -0.0, 0.0, 0.0, 0.0, 0.0, 0.0, 0.0, 0.0, 0.0, 0.0, 0.0, 0.0, 0.0, 0.0, 0.01, 0.0, 0.0, 0.01, -0.0, 3.22, 0.01, 1.53, 1.53, 3.04, -0.01, 1.51, 1.51, 3.08, -0.0, 1.47, 1.47, 3.02, -0.02, 1.38, 1.31, 2.88, -0.03, 1.53, 1.8, 3.22, 0.01, 1.53, 1.52, 3.04, -0.01, 1.51, 1.51, 3.08, -0.0, 1.48, 1.47, 3.02, -0.01, 1.27, 1.37, 2.93, -0.04, 1.92, 1.55, 3.22, 0.01, 1.53, 1.53, 3.04, -0.01, 1.51, 1.51, 3.08, -0.0, 1.47, 1.46, 3.01, -0.01, 1.38, 1.36, 2.89, -0.04, 1.57, 1.47, 3.22, 0.01, 1.53, 1.53, 3.04, -0.01, 1.51, 1.51, 3.08, -0.0, 1.46, 1.46, 3.02, -0.01, 1.39, 1.34, 2.84, -0.04, 1.48, 1.45, 3.22, 0.01, 1.53, 1.53, 3.04, -0.01, 1.51, 1.51, 3.08, -0.0, 1.46, 1.47, 3.01, -0.01, 1.39, 1.43, 2.83, -0.03, 1.48, 1.77], "structure": {"cell_A": [[8.731, 0.0, 0.0], [0.0, 8.731, 0.0], [0.0, 0.0, 48.0]], "symbols": "Na As Mg Mg As Na Na As Mg Mg As Na Na As Mg Mg As Na Na As Mg Mg As Na Na As Mg Mg As Na Na As Mg Mg As Na Na As Mg Mg As Na Na As Mg Mg As Na Na As Mg Mg As Na Na As Mg Mg As Na Na As Mg Mg As Na Na As Mg Mg As Na Fe Si Co Co Fe Si Co Co Fe Si Co Co Fe Si Co Co Fe Si Co Co Fe Si Co Co Fe Si Co Co Fe Si Co Co Fe Si Co Co Fe Si Co Co Fe Si Co Co Fe Si Co Co Fe Si Co Co Fe Si Co Co Fe Si Co Co Fe Si Co Co Fe Si Co Co Fe Si Co Co Fe Si Co Co Fe Si Co Co Fe Si Co Co Fe Si Co Co Fe Si Co Co Fe Si Co Co Fe Si Co Co", "substrate_atoms": 72, "positions_from_the_learned_potential_A": [[8.72, 2.19, 7.04], [2.17, 0.0, 7.96], [8.72, 8.73, 9.52], [2.17, 2.18, 9.52], [8.72, 2.18, 11.05], [2.18, 0.0, 12.07], [0.0, 2.18, 13.97], [2.18, 0.0, 15.02], [0.0, 0.0, 16.56], [2.18, 2.18, 16.56], [0.0, 2.18, 18.1], [2.18, 0.0, 19.15], [0.0, 2.18, 21.06], [2.22, 8.72, 22.1], [0.01, 8.73, 23.55], [2.2, 2.17, 23.63], [0.04, 2.17, 25.2], [1.9, 8.61, 25.97], [8.72, 6.55, 7.04], [2.17, 4.37, 7.96], [8.72, 4.36, 9.52], [2.17, 6.55, 9.52], [8.72, 6.55, 11.05], [2.18, 4.37, 12.07], [0.0, 6.55, 13.97], [2.18, 4.37, 15.02], [0.0, 4.37, 16.56], [2.18, 6.55, 16.56], [0.0, 6.55, 18.1], [2.18, 4.37, 19.15], [0.0, 6.55, 21.06], [2.18, 4.36, 22.1], [0.01, 4.36, 23.67], [2.19, 6.54, 23.62], [8.73, 6.55, 25.2], [2.47, 4.42, 25.97], [4.36, 2.19, 7.04], [6.54, 0.0, 7.96], [4.35, 8.73, 9.52], [6.54, 2.18, 9.52], [4.36, 2.18, 11.05], [6.55, 0.0, 12.07], [4.37, 2.18, 13.97], [6.55, 0.0, 15.02], [4.37, 0.0, 16.56], [6.55, 2.18, 16.56], [4.37, 2.18, 18.1], [6.55, 0.0, 19.15], [4.37, 2.18, 21.06], [6.53, 8.72, 22.1], [4.38, 8.73, 23.69], [6.56, 2.18, 23.62], [4.36, 2.19, 25.21], [6.84, 0.11, 26.0], [4.36, 6.55, 7.04], [6.54, 4.37, 7.96], [4.35, 4.36, 9.52], [6.54, 6.55, 9.52], [4.36, 6.55, 11.05], [6.55, 4.37, 12.07], [4.37, 6.55, 13.97], [6.55, 4.37, 15.02], [4.37, 4.37, 16.56], [6.55, 6.55, 16.56], [4.37, 6.55, 18.1], [6.55, 4.37, 19.15], [4.37, 6.55, 21.06], [6.58, 4.37, 22.1], [4.38, 4.36, 23.55], [6.56, 6.54, 23.63], [4.39, 6.54, 25.22], [6.29, 4.25, 25.97], [5.64, 3.92, 40.96], [6.51, 6.54, 40.96], [3.89, 3.05, 39.54], [4.77, 5.67, 39.54], [6.51, 6.54, 38.13], [5.64, 3.92, 38.13], [4.77, 5.67, 36.71], [7.38, 4.8, 36.71], [5.64, 3.92, 35.3], [6.51, 6.54, 35.3], [7.38, 4.8, 33.88], [4.77, 5.67, 33.88], [6.51, 6.54, 32.47], [5.64, 3.92, 32.47], [4.77, 5.67, 31.05], [7.38, 4.8, 31.05], [5.64, 3.92, 29.64], [6.51, 6.54, 29.64], [7.38, 4.8, 28.22], [4.77, 5.67, 28.22], [7.38, 0.43, 40.96], [8.26, 3.05, 40.96], [5.64, 8.29, 39.54], [6.51, 2.18, 39.54], [8.26, 3.05, 38.13], [7.38, 0.43, 38.13], [6.51, 2.18, 36.71], [0.4, 1.3, 36.71], [7.38, 0.43, 35.3], [8.26, 3.05, 35.3], [0.4, 1.3, 33.88], [6.51, 2.18, 33.88], [8.26, 3.05, 32.47], [7.38, 0.43, 32.47], [6.51, 2.18, 31.05], [0.4, 1.3, 31.05], [7.38, 0.43, 29.64], [8.26, 3.05, 29.64], [0.4, 1.3, 28.22], [6.51, 2.18, 28.22], [2.15, 2.18, 40.96], [3.02, 4.8, 40.96], [0.4, 1.3, 39.54], [1.27, 3.92, 39.54], [3.02, 4.8, 38.13], [2.15, 2.18, 38.13], [1.27, 3.92, 36.71], [3.89, 3.05, 36.71], [2.15, 2.18, 35.3], [3.02, 4.8, 35.3], [3.89, 3.05, 33.88], [1.27, 3.92, 33.88], [3.02, 4.8, 32.47], [2.15, 2.18, 32.47], [1.27, 3.92, 31.05], [3.89, 3.05, 31.05], [2.15, 2.18, 29.64], [3.02, 4.8, 29.64], [3.89, 3.05, 28.22], [1.27, 3.92, 28.22], [3.89, 7.42, 40.96], [4.77, 1.3, 40.96], [2.15, 6.54, 39.54], [3.02, 0.43, 39.54], [4.77, 1.3, 38.13], [3.89, 7.42, 38.13], [3.02, 0.43, 36.71], [5.64, 8.29, 36.71], [3.89, 7.42, 35.3], [4.77, 1.3, 35.3], [5.64, 8.29, 33.88], [3.02, 0.43, 33.88], [4.77, 1.3, 32.47], [3.89, 7.42, 32.47], [3.02, 0.43, 31.05], [5.64, 8.29, 31.05], [3.89, 7.42, 29.64], [4.77, 1.3, 29.64], [5.64, 8.29, 28.22], [3.02, 0.43, 28.22], [0.4, 5.67, 40.96], [1.27, 8.29, 40.96], [7.38, 4.8, 39.54], [8.26, 7.42, 39.54], [1.27, 8.29, 38.13], [0.4, 5.67, 38.13], [8.26, 7.42, 36.71], [2.15, 6.54, 36.71], [0.4, 5.67, 35.3], [1.27, 8.29, 35.3], [2.15, 6.54, 33.88], [8.26, 7.42, 33.88], [1.27, 8.29, 32.47], [0.4, 5.67, 32.47], [8.26, 7.42, 31.05], [2.15, 6.54, 31.05], [0.4, 5.67, 29.64], [1.27, 8.29, 29.64], [2.15, 6.54, 28.22], [8.26, 7.42, 28.22]], "relaxed_positions_A": [[8.72, 2.19, 7.04], [2.17, 0.0, 7.96], [8.72, 8.73, 9.52], [2.17, 2.18, 9.52], [8.72, 2.18, 11.05], [2.18, 0.0, 12.07], [0.0, 2.18, 13.97], [2.18, 0.0, 15.02], [0.0, 0.0, 16.56], [2.18, 2.18, 16.56], [0.0, 2.18, 18.1], [2.18, 0.0, 19.15], [0.0, 2.18, 21.06], [2.21, 8.7, 22.12], [-0.0, 8.71, 23.6], [2.19, 2.16, 23.65], [0.03, 2.15, 25.26], [1.96, 8.64, 26.05], [8.72, 6.55, 7.04], [2.17, 4.37, 7.96], [8.72, 4.36, 9.52], [2.17, 6.55, 9.52], [8.72, 6.55, 11.05], [2.18, 4.37, 12.07], [0.0, 6.55, 13.97], [2.18, 4.37, 15.02], [0.0, 4.37, 16.56], [2.18, 6.55, 16.56], [0.0, 6.55, 18.1], [2.18, 4.37, 19.15], [0.0, 6.55, 21.06], [2.14, 4.36, 22.12], [-0.01, 4.36, 23.75], [2.18, 6.53, 23.69], [8.7, 6.55, 25.3], [2.4, 4.42, 26.05], [4.36, 2.19, 7.04], [6.54, 0.0, 7.96], [4.35, 8.73, 9.52], [6.54, 2.18, 9.52], [4.36, 2.18, 11.05], [6.55, 0.0, 12.07], [4.37, 2.18, 13.97], [6.55, 0.0, 15.02], [4.37, 0.0, 16.56], [6.55, 2.18, 16.56], [4.37, 2.18, 18.1], [6.55, 0.0, 19.15], [4.37, 2.18, 21.06], [6.52, 8.71, 22.12], [4.36, 8.71, 23.73], [6.54, 2.17, 23.66], [4.33, 2.18, 25.26], [6.76, 0.1, 26.04], [4.36, 6.55, 7.04], [6.54, 4.37, 7.96], [4.35, 4.36, 9.52], [6.54, 6.55, 9.52], [4.36, 6.55, 11.05], [6.55, 4.37, 12.07], [4.37, 6.55, 13.97], [6.55, 4.37, 15.02], [4.37, 4.37, 16.56], [6.55, 6.55, 16.56], [4.37, 6.55, 18.1], [6.55, 4.37, 19.15], [4.37, 6.55, 21.06], [6.58, 4.35, 22.12], [4.36, 4.35, 23.6], [6.55, 6.53, 23.69], [4.38, 6.51, 25.28], [6.27, 4.24, 26.06], [5.65, 3.98, 40.84], [6.52, 6.6, 40.84], [3.9, 3.11, 39.42], [4.78, 5.72, 39.42], [6.52, 6.6, 38.01], [5.65, 3.98, 38.01], [4.78, 5.72, 36.59], [7.4, 4.85, 36.59], [5.65, 3.98, 35.18], [6.52, 6.6, 35.18], [7.4, 4.85, 33.76], [4.78, 5.72, 33.76], [6.52, 6.6, 32.34], [5.64, 3.97, 32.32], [4.78, 5.71, 30.95], [7.37, 4.85, 30.99], [5.62, 4.03, 29.36], [6.52, 6.59, 29.5], [7.52, 4.91, 28.29], [4.67, 5.97, 27.98], [7.4, 0.49, 40.84], [8.27, 3.11, 40.84], [5.65, 8.34, 39.42], [6.52, 2.23, 39.42], [8.27, 3.11, 38.01], [7.4, 0.49, 38.01], [6.52, 2.23, 36.59], [0.41, 1.36, 36.59], [7.4, 0.49, 35.18], [8.27, 3.11, 35.18], [0.41, 1.36, 33.76], [6.52, 2.23, 33.76], [8.27, 3.1, 32.34], [7.4, 0.49, 32.32], [6.52, 2.23, 30.96], [0.4, 1.35, 30.93], [7.45, 0.43, 29.36], [8.21, 3.11, 29.59], [0.31, 1.72, 27.88], [6.54, 2.22, 28.22], [2.16, 2.23, 40.84], [3.03, 4.85, 40.84], [0.41, 1.36, 39.42], [1.28, 3.98, 39.42], [3.03, 4.85, 38.01], [2.16, 2.23, 38.01], [1.28, 3.98, 36.59], [3.9, 3.11, 36.59], [2.16, 2.23, 35.18], [3.03, 4.85, 35.18], [3.9, 3.11, 33.76], [1.28, 3.98, 33.76], [3.04, 4.85, 32.34], [2.16, 2.23, 32.33], [1.3, 3.97, 30.99], [3.9, 3.12, 30.93], [2.14, 2.22, 29.46], [3.08, 4.8, 29.41], [3.93, 2.95, 28.09], [1.19, 3.97, 28.34], [3.9, 7.47, 40.84], [4.78, 1.36, 40.84], [2.16, 6.6, 39.42], [3.03, 0.49, 39.42], [4.78, 1.36, 38.01], [3.9, 7.47, 38.01], [3.03, 0.49, 36.59], [5.65, 8.34, 36.59], [3.9, 7.47, 35.18], [4.78, 1.36, 35.18], [5.65, 8.34, 33.76], [3.03, 0.49, 33.76], [4.77, 1.36, 32.33], [3.91, 7.47, 32.33], [3.01, 0.49, 30.99], [5.68, 8.35, 30.98], [3.87, 7.45, 29.59], [4.83, 1.38, 29.55], [5.57, 8.29, 28.32], [3.13, 0.49, 28.32], [0.41, 5.72, 40.84], [1.28, 8.34, 40.84], [7.4, 4.85, 39.42], [8.27, 7.47, 39.42], [1.28, 8.34, 38.01], [0.41, 5.72, 38.01], [8.27, 7.47, 36.59], [2.16, 6.6, 36.59], [0.41, 5.72, 35.18], [1.28, 8.34, 35.18], [2.16, 6.6, 33.76], [8.27, 7.47, 33.76], [1.28, 8.35, 32.34], [0.4, 5.72, 32.34], [8.27, 7.49, 30.95], [2.16, 6.6, 31.01], [0.46, 5.75, 29.59], [1.26, 8.38, 29.4], [2.17, 6.57, 28.25], [8.34, 7.23, 28.0]], "largest_force_eV_per_A": 0.047}, "run_times": ["structure search with the learned potential PET-MAD and D3 (172 atoms): 214 s on 16 vCPUs (AMD EPYC).", "r²SCAN+rVV10 potentials and edges of a bulk crystal in our DFT code (6 atoms): 4 s on 16 vCPUs (AMD EPYC).", "HSE06 band edges of a bulk crystal in our DFT code (6 atoms): 12 s on 16 vCPUs (AMD EPYC).", "r²SCAN+rVV10 relaxation of a slab in our DFT code, 8 runs (72 to 172 atoms): 57 to 5,150 s each on 16 vCPUs (Intel Xeon).", "r²SCAN+rVV10 single point of a slab in our DFT code, 2 runs (172 atoms): 3,139 to 3,329 s each on 60 vCPUs (Intel Xeon).", "r²SCAN+rVV10 single point of a slab in our DFT code, 3 runs (72 to 100 atoms): 41 to 323 s each on 16 vCPUs (AMD EPYC, Intel Xeon)."]}